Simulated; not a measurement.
{"series": "Adsorption of the hydrogen halides on aminated monoclinic HfO₂(001), with 3.8 bridging NH₂ and 3.8 bridging OH per nm², beyond DFT", "what_changes": "the halogen", "about": "These values are gathered from the members' own records, and the series may have further members that aren't given here. A pair of members is compared in the methods that have both. The methods disagree on it if two put it in opposite orders, each by more than any stated margin, and it's otherwise too close to tell if one is within that margin. Signs are counted likewise. A percentage is null where the mean size is within the margin. Agreement between methods doesn't show that they're right.", "quantities": [{"quantity": "adsorption energy, in eV", "methods_and_checks": ["Plane-wave PAW DFT, with one adsorbate in a periodic slab's cell. A learned potential proposed the poses, r²SCAN+rVV10 relaxed the best, and the other functionals took its lowest structure, which they relaxed again on metals and left as it was elsewhere, so another form may be lower in them. Each value is for the lowest structure found in which the adsorbate stays whole, counted from the clean slab and the free adsorbate, and is negative for binding. A member that reacted in every start, or in effect in its lowest structure, is missing. Reactions weren't searched for and no barrier was calculated, so a member with no remark on a lower product may be only metastable too. Members can also differ in their cell, as each one's coverage shows, and unlike surfaces in their slab's thickness and in how fully they're ended. The methods beyond DFT are single points on r²SCAN+rVV10's structures. The RPA takes the whole slab and PBEsol's orbitals, and rSE adds renormalised single excitations. A CCSD(T)-corrected value is RPA+rSE's on the slab, or failing that r²SCAN+rVV10's, plus CCSD(T)'s difference from it on a capped cluster."], "members": [{"member": "HF", "note": "0.9 per nm²; H partly bonded to the surface's Hf at 2.75 Å, hydrogen-bonded; counted from a metastable form of the clean slab; the search also met a lower product of a reaction, at -2.19 eV in r²SCAN+rVV10; in r²SCAN+rVV10 its class is unchecked against measurements; in RPA+rSE its class is unchecked against measurements", "RPA+rSE": -0.41, "RPA": -0.28, "r²SCAN+rVV10": -0.49, "rev-vdW-DF2": -0.4, "RPBE-D3": -0.39, "HSE06-D3": -0.42, "ωB97M-V": -0.38}, {"member": "HCl", "note": "0.9 per nm²; hydrogen-bonded; counted from a metastable form of the clean slab; the search also met a lower product of a reaction, at -1.46 eV in r²SCAN+rVV10; in r²SCAN+rVV10 its class is unchecked against measurements; in RPA+rSE its class is unchecked against measurements", "RPA+rSE": -0.26, "RPA": -0.17, "r²SCAN+rVV10": -0.34, "rev-vdW-DF2": -0.3, "RPBE-D3": -0.37, "HSE06-D3": -0.37, "ωB97M-V": -0.26}], "agreement": {"margin": 0.05, "all methods": {"on_each_member's_sign": {"agree": 2, "disagree": 0}, "on_each_pair's_order": {"agree": 0, "disagree": 0, "too_close_to_tell": 1}}, "RPA against RPA+rSE": {"on_each_member's_sign": {"agree": 2, "disagree": 0}, "on_each_pair's_order": {"agree": 1, "disagree": 0}, "mean_difference": 0.11, "mean_absolute_difference_as_percent_of_the_mean_size": 32.8, "mean_absolute_difference_in_changes_between_members_as_percent_of_their_mean_size": 26.7}, "r²SCAN+rVV10 against RPA+rSE": {"on_each_member's_sign": {"agree": 2, "disagree": 0}, "on_each_pair's_order": {"agree": 1, "disagree": 0}, "mean_difference": -0.08, "mean_absolute_difference_as_percent_of_the_mean_size": 23.9, "mean_absolute_difference_in_changes_between_members_as_percent_of_their_mean_size": 0.0}, "rev-vdW-DF2 against RPA+rSE": {"on_each_member's_sign": {"agree": 2, "disagree": 0}, "on_each_pair's_order": {"agree": 1, "disagree": 0}, "mean_difference": -0.015, "mean_absolute_difference_as_percent_of_the_mean_size": 7.5, "mean_absolute_difference_in_changes_between_members_as_percent_of_their_mean_size": 33.3}, "RPBE-D3 against RPA+rSE": {"on_each_member's_sign": {"agree": 2, "disagree": 0}, "on_each_pair's_order": {"agree": 0, "disagree": 0, "too_close_to_tell": 1}, "mean_difference": -0.045, "mean_absolute_difference_as_percent_of_the_mean_size": 19.4, "mean_absolute_difference_in_changes_between_members_as_percent_of_their_mean_size": 86.7}, "HSE06-D3 against RPA+rSE": {"on_each_member's_sign": {"agree": 2, "disagree": 0}, "on_each_pair's_order": {"agree": 0, "disagree": 0, "too_close_to_tell": 1}, "mean_difference": -0.06, "mean_absolute_difference_as_percent_of_the_mean_size": 17.9, "mean_absolute_difference_in_changes_between_members_as_percent_of_their_mean_size": 66.7}, "ωB97M-V against RPA+rSE": {"on_each_member's_sign": {"agree": 2, "disagree": 0}, "on_each_pair's_order": {"agree": 1, "disagree": 0}, "mean_difference": 0.015, "mean_absolute_difference_as_percent_of_the_mean_size": 4.5, "mean_absolute_difference_in_changes_between_members_as_percent_of_their_mean_size": 20.0}}}]}